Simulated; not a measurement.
{"series": "Adsorption of the compounds MCl4 on Ge(111), with one H on each top Ge atom", "what_changes": "the central atom M", "about": "These values are gathered from the members' own records, and the series may have further members that aren't given here. A pair of members is compared in the methods that have both. The methods disagree on it if two put it in opposite orders, each by more than any stated margin, and it's otherwise too close to tell if one is within that margin. Signs are counted likewise. A percentage is null where the mean size is within the margin. Agreement between methods doesn't show that they're right.", "quantities": [{"quantity": "adsorption energy, in eV", "methods_and_checks": ["Plane-wave PAW DFT, with one adsorbate in a periodic slab's cell. A learned potential proposed the poses, r²SCAN+rVV10 relaxed the best, and the other functionals took its lowest structure, which they relaxed again on metals and left as it was elsewhere, so another form may be lower in them. Each value is for the lowest structure found in which the adsorbate stays whole, counted from the clean slab and the free adsorbate, and is negative for binding. A member that reacted in every start, or in effect in its lowest structure, is missing. Reactions weren't searched for and no barrier was calculated, so a member with no remark on a lower product may be only metastable too. Members can also differ in their cell, as each one's coverage shows, and unlike surfaces in their slab's thickness and in how fully they're ended."], "members": [{"member": "SiCl4", "note": "0.8 per nm²; no bond to the surface; its class is unchecked against measurements", "r²SCAN+rVV10": -0.27, "rev-vdW-DF2": -0.26, "RPBE-D3": -0.29, "HSE06-D3": -0.43, "ωB97M-V": -0.34}, {"member": "TiCl4", "note": "0.8 per nm²; no bond to the surface; its class is unchecked against measurements; its own record has a doubt", "r²SCAN+rVV10": -0.31, "rev-vdW-DF2": -0.29, "RPBE-D3": -0.38, "HSE06-D3": -0.51}, {"member": "ZrCl4", "note": "0.8 per nm²; Zr partly bonded to the surface's H at 2.38 Å; its class is unchecked against measurements", "r²SCAN+rVV10": -0.43, "rev-vdW-DF2": -0.39, "RPBE-D3": -0.45, "HSE06-D3": -0.66, "ωB97M-V": -0.5}, {"member": "HfCl4", "note": "0.8 per nm²; Hf bonded to the surface's H at 2.35 Å; its class is unchecked against measurements", "r²SCAN+rVV10": -0.42, "rev-vdW-DF2": -0.37, "RPBE-D3": -0.44, "HSE06-D3": -0.65, "ωB97M-V": -0.48}], "agreement": {"margin": 0.05, "all methods": {"on_each_member's_sign": {"agree": 4, "disagree": 0}, "on_each_pair's_order": {"agree": 4, "disagree": 0, "too_close_to_tell": 2}}, "rev-vdW-DF2 against r²SCAN+rVV10": {"on_each_member's_sign": {"agree": 4, "disagree": 0}, "on_each_pair's_order": {"agree": 4, "disagree": 0, "too_close_to_tell": 2}, "mean_difference": 0.03, "mean_absolute_difference_as_percent_of_the_mean_size": 8.4, "mean_absolute_difference_in_changes_between_members_as_percent_of_their_mean_size": 23.7}, "RPBE-D3 against r²SCAN+rVV10": {"on_each_member's_sign": {"agree": 4, "disagree": 0}, "on_each_pair's_order": {"agree": 4, "disagree": 0, "too_close_to_tell": 2}, "mean_difference": -0.0325, "mean_absolute_difference_as_percent_of_the_mean_size": 9.1, "mean_absolute_difference_in_changes_between_members_as_percent_of_their_mean_size": 25.4}, "HSE06-D3 against r²SCAN+rVV10": {"on_each_member's_sign": {"agree": 4, "disagree": 0}, "on_each_pair's_order": {"agree": 4, "disagree": 0, "too_close_to_tell": 2}, "mean_difference": -0.205, "mean_absolute_difference_as_percent_of_the_mean_size": 57.3, "mean_absolute_difference_in_changes_between_members_as_percent_of_their_mean_size": 40.7}, "ωB97M-V against r²SCAN+rVV10": {"on_each_member's_sign": {"agree": 3, "disagree": 0}, "on_each_pair's_order": {"agree": 2, "disagree": 0, "too_close_to_tell": 1}, "mean_difference": -0.0667, "mean_absolute_difference_as_percent_of_the_mean_size": 17.9, "mean_absolute_difference_in_changes_between_members_as_percent_of_their_mean_size": 6.3}}}]}